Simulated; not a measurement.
{"property": "how strain changes a point defect's energies", "host": "rutile GeO2", "formula": "GeO2", "defect": "Mo on a site of Ge", "symbol": "Mo_Ge", "method": "Plane-wave PAW DFT, in a supercell of 144 sites with one k-point away from Γ, Gaussian smearing of 0.01 eV and no symmetry, at 0 K and without vibrations, dispersion or spin–orbit coupling. Each charge starts from its own lowest site, structure and spin, which a search of many sites, rebonded shapes and random moves had found in r²SCAN and HSE06, without strain. HSE06 relaxed the atoms to 0.005 eV/Å without strain, and to 0.01 at each strain of the series. DD-r²SCAN and r²SCAN each moved the atoms again, without strain. Each method has its own lattice and elastic constants, and its cutoff's middle is 510 eV in HSE06, 570 eV in DD-r²SCAN and 570 eV in r²SCAN. DD-r²SCAN is a dielectric-dependent global hybrid on r²SCAN, whose 24.9% of exact exchange is the inverse of r²SCAN's optical permittivity. G₀W₀ gives only the slope of the host's gap, on r²SCAN's orbitals and lattice and among 4×4×4 k-points, and warned that its gap or screening isn't converged. Each relaxed cell was searched for lower electronic states, with an open shell's net spin held. A strained one starts from the unstrained structure and magnetic order, so another form may come lower under strain. Dipoles come from the stress less the perfect supercell's, averaged over the defect's own symmetry. Charged formation energies have Kumagai and Oba's correction, with r²SCAN's static permittivity and its slope in the strain. Their dipoles take the band edge's own slope, in place of the program's estimated offset.", "known_error": "Against measurements, and as a share of their mean size, HSE06 missed the volumes of 12 dopants in Si, Ge, GaAs and diamond by 20% on average, the pressure shifts of 16 levels in Si, Ge, GaAs and InP by 19%, and the traceless dipoles of 6 defects in Si and diamond by 26%, with every clear sign right. Most of those levels' shifts are largely the band's own. No other host was checked, and so no oxide or nitride.", "definitions": "Strain and stress are positive in tension. The conventional cell's a lies along x and its b in the plane of x and y, and tensors are listed as xx, yy, zz, yz, xz and xy. The elastic dipole is minus the formation energy's slope in the strain, with the atoms' chemical potentials fixed. The relaxation volume is that energy's slope in the pressure, where 1 Å³ is 6.24 meV/GPa. It's the crystal's change of volume at a fixed number of sites. An atom's listed neighbours are only its nearest, and may leave out bonds that are over about a tenth longer. A charged defect's values depend on where its electrons go, and have the Fermi level tied to the valence band's top unless they name the conduction band. Where a strain splits either edge, dipoles and slopes take its mean, while the series takes the highest valence state and the lowest conduction one. Under biaxial strain the crystal is a film on the named plane with a free face, and under uniaxial stress a bar along the named direction with free sides, both by linear elasticity. The values hold only for the printed form and its copies under the host's symmetry. Any form on an unlike site or along an unlike bond wasn't strained, though it can lie close in energy and have slopes of the other sign.", "notes": ["By the search it can also take the charge -1, at which it wasn't strained.", "All the methods share a supercell and k-point that needn't have the host's symmetry. Where an unpaired electron has nearly equal orbitals to choose from, that can pick one or turn the dipole."], "host_crystal": {"space_group": "P4_2/mnm", "a_b_c_Å": {"HSE06": [4.408, 4.408, 2.861], "DD-r²SCAN": [4.369, 4.369, 2.844], "r²SCAN": [4.412, 4.412, 2.87]}, "volume_per_atom_Å3": {"HSE06": 9.27, "DD-r²SCAN": 9.05, "r²SCAN": 9.31}, "bulk_modulus_GPa": {"HSE06": 244, "DD-r²SCAN": 274, "r²SCAN": 241}, "elastic_constants_in_HSE06_GPa": {"C11": 330, "C12": 179, "C13": 183, "C33": 603, "C44": 158, "C66": 261}, "band_gap_eV": {"HSE06": 3.85, "DD-r²SCAN": 5.43, "r²SCAN": 2.5}, "gap_under_pressure_meV_per_GPa": {"HSE06": 52.8, "DD-r²SCAN": 52.1, "r²SCAN": 51.4, "G₀W₀": 64.3}, "dipole_to_add_per_unit_charge_for_the_conduction_band_in_HSE06_eV": [11.6, 11.6, 20.1, 0.0, 0.0, 0.0]}, "states": [{"charge": 2, "net_spin_μB": 0, "structure_in_HSE06": {"point_group_within_0.1_Å": "mm2", "in_words": "One Mo has 6 O at 1.82 to 1.95 Å, and lies on a site of Ge, which in the perfect crystal has 6 neighbours at a mean 1.88 Å.", "nearest_atoms_Å": ["Mo 0.00 0.00 0.00", "O -0.76 -0.76 1.46", "O -0.76 -0.76 -1.46", "O -1.29 1.42 0.00", "O 1.42 -1.29 0.00", "O 0.94 0.94 1.42", "O 0.94 0.94 -1.42"]}, "Bader_charges_and_volumes_in_HSE06": "Mo +3.03 e and 8.1 Å³; the perfect host's Ge +2.64 e and 5.9 Å³; the perfect host's O -1.32 e and 11.0 Å³", "elastic_dipole_eV": {"HSE06": [10.3, 10.3, 11.0, 0.0, 0.0, 6.2], "DD-r²SCAN": [11.0, 11.0, 12.4, 0.0, 0.0, 5.8], "r²SCAN": [10.1, 10.1, 11.6, 0.0, 0.0, 5.0]}, "relaxation_volume_Å3": {"HSE06": 6.8, "DD-r²SCAN": 6.5, "r²SCAN": 6.9}, "relaxation_volume_with_the_Fermi_level_at_the_conduction_band_Å3": {"HSE06": 23.7, "DD-r²SCAN": 23.3, "r²SCAN": 23.4}, "slopes_of_the_formation_energy": {"meV_per_%_of_biaxial_strain": {"(0 0 1)": {"HSE06": -138, "DD-r²SCAN": -143, "r²SCAN": -131}}, "meV_per_%_of_strain_under_uniaxial_stress": {"[1 0 0]": {"HSE06": -38, "DD-r²SCAN": -38, "r²SCAN": -35}}}}, {"charge": 1, "net_spin_μB": 1, "structure_in_HSE06": {"point_group_within_0.04_Å": "mmm", "in_words": "One Mo has 6 O at 1.92 to 1.93 Å, and lies on a site of Ge, which in the perfect crystal has 6 neighbours at a mean 1.88 Å. The largest moments, in μB, are 0.82 on Mo.", "nearest_atoms_Å": ["Mo 0.00 0.00 0.00", "O -1.36 1.36 0.00", "O 1.36 -1.36 0.00", "O -0.86 -0.86 -1.50", "O 0.86 0.86 -1.50", "O -0.86 -0.86 1.50", "O 0.86 0.86 1.50"]}, "Bader_charges_and_volumes_in_HSE06": "Mo +2.76 e and 8.8 Å³", "elastic_dipole_eV": {"HSE06": [6.7, 6.7, 13.9, 0.0, 0.0, 0.1], "DD-r²SCAN": [7.8, 7.8, 15.5, 0.0, 0.0, -0.2], "r²SCAN": [7.2, 7.2, 14.4, 0.0, 0.0, -0.2]}, "relaxation_volume_Å3": {"HSE06": 5.1, "DD-r²SCAN": 5.3, "r²SCAN": 5.5}, "relaxation_volume_with_the_Fermi_level_at_the_conduction_band_Å3": {"HSE06": 13.6, "DD-r²SCAN": 13.7, "r²SCAN": 13.8}, "slopes_of_the_formation_energy": {"meV_per_%_of_biaxial_strain": {"(0 0 1)": {"HSE06": -50, "DD-r²SCAN": -61, "r²SCAN": -55}}, "meV_per_%_of_strain_under_uniaxial_stress": {"[1 0 0]": {"HSE06": -14, "DD-r²SCAN": -16, "r²SCAN": -15}}}}, {"charge": 0, "net_spin_μB": 2, "structure_in_HSE06": {"point_group_within_0.04_Å": "mmm", "in_words": "One Mo has 6 O at 1.96 to 1.99 Å, and lies on a site of Ge, which in the perfect crystal has 6 neighbours at a mean 1.89 Å. The largest moments, in μB, are 1.56 on Mo.", "nearest_atoms_Å": ["Mo 0.00 0.00 0.00", "O -1.39 -1.39 0.00", "O 1.39 1.39 0.00", "O 0.89 -0.89 1.54", "O -0.89 0.89 -1.54", "O -0.89 0.89 1.54", "O 0.89 -0.89 -1.54"]}, "Bader_charges_and_volumes_in_HSE06": "Mo +2.44 e and 9.7 Å³", "elastic_dipole_eV": {"HSE06": [8.6, 8.6, 16.0, 0.0, 0.0, 1.3], "DD-r²SCAN": [10.3, 10.3, 17.7, 0.0, 0.0, 1.6], "r²SCAN": [9.1, 9.1, 16.3, 0.0, 0.0, 1.5]}, "relaxation_volume_Å3": {"HSE06": 6.4, "DD-r²SCAN": 6.7, "r²SCAN": 6.8}, "slopes_of_the_formation_energy": {"meV_per_%_of_biaxial_strain": {"(0 0 1)": {"HSE06": -76, "DD-r²SCAN": -97, "r²SCAN": -82}}, "meV_per_%_of_strain_under_uniaxial_stress": {"[1 0 0]": {"HSE06": -21, "DD-r²SCAN": -25, "r²SCAN": -22}}}}], "levels": [{"transition": "(+2/+1)", "above_the_valence_band_eV": {"HSE06": 0.71, "DD-r²SCAN": 1.09, "r²SCAN": 0.06}, "growth_of_its_distance_from_the_valence_band_meV_per_GPa": {"HSE06": -11, "DD-r²SCAN": -8, "r²SCAN": -9}, "growth_of_its_distance_from_the_conduction_band_meV_per_GPa": {"HSE06": 63, "DD-r²SCAN": 60, "r²SCAN": 60}}, {"transition": "(+1/0)", "above_the_valence_band_eV": {"HSE06": 2.45, "DD-r²SCAN": 2.9, "r²SCAN": 1.77}, "growth_of_its_distance_from_the_valence_band_meV_per_GPa": {"HSE06": 8, "DD-r²SCAN": 9, "r²SCAN": 8}, "growth_of_its_distance_from_the_conduction_band_meV_per_GPa": {"HSE06": 45, "DD-r²SCAN": 43, "r²SCAN": 43}}], "agreement_of_the_methods": "Each of the defect's volumes and slopes has 3 methods. Of the 15 that aren't close to zero, they agree on every sign, and their range is a median 8% of the largest size. They agree on the order of the charges' volumes.", "series_in_HSE06": {"hydrostatic_pressure": {"volume_change_%": [-1.5, 0.0, 1.5], "pressure_GPa": [3.84, 0.0, -3.49], "band_gap_eV": [4.052, 3.854, 3.665], "charge_+2": {"change_in_formation_energy_meV": [155, 0, -156], "the_same_at_the_conduction_band_meV": [552, 0, -533], "mean_distance_from_Mo_to_its_6_nearest_O_Å": [1.885, 1.892, 1.898]}, "charge_+1": {"change_in_formation_energy_meV": [120, 0, -113], "the_same_at_the_conduction_band_meV": [318, 0, -302], "mean_distance_from_Mo_to_its_6_nearest_O_Å": [1.923, 1.929, 1.935]}, "charge_0": {"change_in_formation_energy_meV": [151, 0, -140], "mean_distance_from_Mo_to_its_6_nearest_O_Å": [1.971, 1.978, 1.986]}, "(+2/+1)_above_the_valence_band_eV": [0.67, 0.705, 0.748], "(+1/0)_above_the_valence_band_eV": [2.484, 2.453, 2.425]}, "biaxial_strain_on_(0 0 1)": {"strain_%": [-2.0, -1.0, 0.0, 1.0, 2.0], "stress_GPa": [-8.97, -4.23, 0.0, 3.73, 6.98], "volume_change_per_unit_strain": 1.39, "band_gap_eV": [4.126, 3.977, 3.854, 3.756, 3.685], "rise_of_the_valence_top_beyond_its_mean_slope_meV": [-15, -4, 0, -4, -15], "charge_+2": {"change_in_formation_energy_meV": [240, 129, 0, -143, -302], "the_same_at_the_conduction_band_meV": [785, 376, 0, -339, -639], "mean_distance_from_Mo_to_its_6_nearest_O_Å": [1.886, 1.888, 1.892, 1.896, 1.901]}, "charge_+1": {"change_in_formation_energy_meV": [108, 52, 0, -47, -88], "the_same_at_the_conduction_band_meV": [380, 175, 0, -145, -257], "mean_distance_from_Mo_to_its_6_nearest_O_Å": [1.92, 1.924, 1.929, 1.934, 1.938]}, "charge_0": {"change_in_formation_energy_meV": [190, 86, 0, -66, -112], "mean_distance_from_Mo_to_its_6_nearest_O_Å": [1.967, 1.973, 1.978, 1.984, 1.989]}, "(+2/+1)_above_the_valence_band_eV": [0.573, 0.629, 0.705, 0.802, 0.919], "(+1/0)_above_the_valence_band_eV": [2.535, 2.486, 2.453, 2.434, 2.429]}, "uniaxial_stress_along_[1 0 0]": {"strain_%": [-1.0, 0.0, 1.0], "stress_GPa": [-2.19, 0.0, 2.19], "volume_change_per_unit_strain": 0.38, "band_gap_eV": [3.891, 3.854, 3.829], "rise_of_the_valence_top_beyond_its_mean_slope_meV": [-7, 0, -6], "charge_+2": {"change_in_formation_energy_meV": [22, 0, -52], "the_same_at_the_conduction_band_meV": [96, 0, -101], "mean_distance_from_Mo_to_its_6_nearest_O_Å": [1.89, 1.892, 1.893]}, "charge_+1": {"change_in_formation_energy_meV": [7, 0, -20], "the_same_at_the_conduction_band_meV": [44, 0, -44], "mean_distance_from_Mo_to_its_6_nearest_O_Å": [1.928, 1.929, 1.93]}, "charge_0": {"change_in_formation_energy_meV": [21, 0, -21], "mean_distance_from_Mo_to_its_6_nearest_O_Å": [1.977, 1.978, 1.98]}, "(+2/+1)_above_the_valence_band_eV": [0.69, 0.705, 0.738], "(+1/0)_above_the_valence_band_eV": [2.467, 2.453, 2.452]}}, "run_times": ["HSE06 relaxation and search for lower states of the perfect supercell, in the DFT code (144 atoms): 21 s on one H200.", "HSE06 relaxation and search for lower states, in the DFT code, 3 runs (144 atoms): 30 to 43 s each on one H100.", "HSE06 relaxations and searches for lower states under strain of the perfect supercell, in the DFT code, 2 runs (144 atoms): 35 to 42 s each on one H200.", "HSE06 relaxations and searches for lower states under strain of the perfect supercell, in the DFT code (144 atoms): 75 s on one H100.", "HSE06 relaxations and searches for lower states under strain, in the DFT code, 3 runs (144 atoms): 167 to 251 s each on one H100.", "DD-r²SCAN relaxation and search for lower states of the perfect supercell, in the DFT code (144 atoms): 28 s on one H200.", "DD-r²SCAN relaxation and search for lower states, in the DFT code, 3 runs (144 atoms): 39 to 57 s each on one H100.", "r²SCAN relaxation and search for lower states of the perfect supercell, in the DFT code (144 atoms): 155 s on 8 vCPUs (Intel Xeon).", "r²SCAN relaxation and search for lower states, in the DFT code, 3 runs (144 atoms): 190 to 513 s each on 8 vCPUs (AMD EPYC)."]}